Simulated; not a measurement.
{"material": "Fm-3m Li₂Se(111) on C2/c Bi₂Ti₄O₁₁(100)", "family": "junctions of semiconductors and insulators", "design": {"substrate": "Bi2Ti4O11", "film": "Li2Se", "fit": 1}, "method": "One abrupt interface between two stoichiometric slabs in vacuum, at 0 K, with the film strained to the substrate. Indices are on the axes of each space group's standard setting. Each crystal was relaxed beforehand in r²SCAN+rVV10 in VASP. The learned potential PET-MAD ranked its faces and endings, and with D3 chose the arrangement, and but for magnetic metals and some other magnets set the film's thinning and inner displacements and each slab's far face, which DFT holds as they are. r²SCAN+rVV10 in our DFT code (PAW, 480 eV, dipole correction) relaxed up to 6 Å on each side of the interface, and the same atoms of each slab alone, for up to three pairs of endings. The values are those of the pair with the highest work of separation less the cost of its two cuts, which is the potential's less what the bare slabs gain in DFT. Band edges are those of the unstrained bulk crystals in HSE06, plus any spin–orbit shift from r²SCAN in VASP, lined up by the atoms' potentials in each slab's middle, and followed to the interface along any field there.", "check_against_measurements": {"summary": "The valence offsets were compared with published measurements on 103 pairs, whatever face was measured, and the conduction offsets on 40, many of them derived from measured gaps. They were 0.91 and 0.93 eV off (root mean square). Half of the valence offsets were within 0.38 eV, but 19 missed by over 1 eV, and the worst by 3.9 eV. Sorted afterwards, those with a face that is said to be made neutral by a partly filled plane, or with a warning of a field, did no better than predicting no change, and those with a gap of over 6 eV were about 1.2 eV off. The work and the dipole are unchecked. About a fifth of the library was added after this comparison: most of its magnets, ordered alloys and semimetals, every crystal of over 24 atoms, and those with Pr, Nd or a noble gas.", "properties": {"valence offset": {"bar": "missed, with a mean error in a change of 0.92 eV, against a bar of 0.35 and 1.76 for predicting no change", "least_change_taken_as_resolved": "0.95 eV"}, "conduction offset": {"bar": "missed, with a mean error in a change of 0.70 eV, against a bar of 0.35 and 1.42 for predicting no change", "least_change_taken_as_resolved": "0.95 eV"}}}, "known_limit": "Our DFT code often warns that a k-mesh, which is shifted off Γ, lacks the crystal's symmetry. For 107 bulk crystals with that warning, the HSE06 gaps were within 0.1 eV of VASP's. Its effect on the slabs is untested.", "warnings": ["Only those faces of Bi₂Ti₄O₁₁ that have small cells were tried, so it may have one of lower energy.", "Nothing tests how far the two crystals would react in time, or whether this interface could be grown. Other faces, endings or oxygen contents can give very different values."], "caution": "Some of these results are doubtful; see the notes after them.", "substrate": {"formula": "Bi2Ti4O11", "space_group": "C2/c", "lattice_lengths_A": [14.6, 3.801, 14.941], "face": "(100)", "cells_in_the_ending": 1, "outer_planes_before_relaxing": "BiO, O at 0.8 Å, O at 1.3 Å, BiO at 2.1 Å (the cut goes through a plane of Bi₂O₂, and leaves it partly filled, with BiO)", "on_the_relaxed_bare_face": "each element's outermost atom lies at a depth of 0.0 Å for O, 0.0 Å for Bi and 2.4 Å for Ti", "hse06_gap_eV": 3.56, "r2scan_rvv10_gap_without_spin_orbit_coupling_eV": 2.52, "spin_orbit_coupling_included": true, "bare_ionisation_energy_eV": 7.04, "bare_electron_affinity_eV": 3.48}, "film": {"formula": "Li2Se", "space_group": "Fm-3m", "lattice_lengths_A": [5.954, 5.954, 5.954], "face": "(111)", "cells_in_the_ending": 1, "outer_planes_before_relaxing": "Li, Se at 0.9 Å, Li at 1.7 Å", "on_the_relaxed_bare_face": "each element's outermost atom lies at a depth of 0.0 Å for Li and 0.6 Å for Se", "note": "The lattice lengths are the unstrained crystal's, and the bare levels the strained film's.", "hse06_gap_eV": 3.68, "r2scan_rvv10_gap_without_spin_orbit_coupling_eV": 3.4, "spin_orbit_coupling_included": true, "bare_ionisation_energy_eV": 5.11, "bare_electron_affinity_eV": 1.44}, "fit": "7 cells of Li₂Se(111) on 2 of Bi₂Ti₄O₁₁(100), with [1-21] along [010], in 113.6 Å² and 330 atoms; the film is strained by +4.3% and +1.4% in the plane and −0.9% along its normal", "values": {"valence_offset_eV": 1.87, "conduction_offset_eV": 1.99, "work_of_separation_J_per_m2": 0.44, "shortest_distance_across_A": 1.81, "interface_dipole_eV": -0.05, "alignment": "staggered (type II), with the lower conduction edge in Bi₂Ti₄O₁₁ and the higher valence edge in Li₂Se"}, "standard_errors": {}, "definitions": {"valence_offset_eV": "The film's valence edge less the substrate's.", "conduction_offset_eV": "The film's conduction edge less the substrate's.", "work_of_separation_J_per_m2": "The energy to part the interface into two relaxed slabs, with the film still strained.", "shortest_distance_across_A": "The shortest distance between an atom of the substrate and one of the film.", "interface_dipole_eV": "How far joining raises the film's levels against the substrate's, from where a common vacuum level puts them."}, "search": ["the learned potential PET-MAD, with D3's dispersion, relaxed 32 placings, and has a work of separation of 0.56 J/m² for this one", "Bi₂Ti₄O₁₁ ends, before relaxing and in one cell of its face, in BiO, O at 0.8 Å, O at 1.3 Å, BiO at 2.1 Å (the cut goes through a plane of Bi₂O₂, and leaves it partly filled, with BiO)", "Li₂Se ends, before relaxing and in one cell of its face, in Li, Se at 0.9 Å, Li at 1.7 Å"], "other_endings": [], "bonding": "shortest distance across 1.81 Å (Li–O, the film's atom first); contacts within 1.17 times their covalent radii and 0.7 Å of both atoms' shortest: Li–O 4.4 per nm² at 1.81–2.00 Å, Se–Bi 1.8 per nm² at 2.74–2.84 Å", "structure": {"cell_A": [[-7.603, 0.0, 0.0], [-3.801, -14.941, 0.0], [0.0, 0.0, 57.6]], "symbols": "Bi O O O O Bi Ti Ti O O O O Ti Ti O O O O O O Ti Ti O O O O Ti Ti Bi Bi O O O O O O O O Bi Bi Ti Ti O O O O Ti Ti O O O O O O Ti Ti O O O O Ti Ti Bi Bi O O O O O O O O Bi Bi Ti Ti O O O O Ti Ti O O O O O O Ti Ti O O O O Ti Ti Bi O O O O Bi Bi O O O O Bi Ti Ti O O O O Ti Ti O O O O O O Ti Ti O O O O Ti Ti Bi Bi O O O O O O O O Bi Bi Ti Ti O O O O Ti Ti O O O O O O Ti Ti O O O O Ti Ti Bi Bi O O O O O O O O Bi Bi Ti Ti O O O O Ti Ti O O O O O O Ti Ti O O O O Ti Ti Bi O O O O Bi Li Se Li Li Se Li Li Se Li Li Se Li Li Se Li Li Se Li Li Se Li Li Se Li Li Se Li Li Se Li Li Se Li Li Se Li Li Se Li Li Se Li Li Se Li Li Se Li Li Se Li Li Se Li Li Se Li Li Se Li Li Se Li Li Se Li Li Se Li Li Se Li Li Se Li Li Se Li Li Se Li Li Se Li Li Se Li Li Se Li Li Se Li Li Se Li Li Se Li Li Se Li Li Se Li Li Se Li Li Se Li Li Se Li Li Se Li Li Se Li Li Se Li Li Se Li", "substrate_atoms": 204, "positions_from_the_learned_potential_A": [[-5.07, -1.43, 7.06], [-6.71, -2.85, 6.94], [-10.41, -14.91, 7.74], [-4.71, -5.37, 8.17], [-4.79, -2.4, 8.92], [-6.9, -3.91, 8.76], [-4.78, -6.7, 9.43], [-6.66, -14.45, 9.5], [-4.75, -14.66, 9.66], [-6.66, -7.19, 9.35], [-4.76, -8.61, 10.25], [-6.65, -1.14, 10.49], [-4.76, -1.34, 10.82], [-6.66, -8.72, 10.77], [-4.76, -5.65, 10.85], [-6.64, -12.89, 10.51], [-4.67, -3.03, 11.55], [-6.69, -10.38, 11.53], [-6.66, -7.78, 12.26], [-4.75, -0.46, 12.38], [-6.65, -12.13, 12.13], [-4.76, -4.63, 12.38], [-6.65, -4.82, 12.73], [-4.76, -12.38, 12.56], [-6.67, -13.75, 13.56], [-4.74, -6.28, 13.56], [-6.62, -6.55, 13.67], [-4.78, -14.02, 13.67], [-6.91, -2.04, 14.13], [-4.5, -9.51, 14.13], [-6.62, -10.97, 14.22], [-4.78, -3.5, 14.22], [-6.7, -8.12, 14.9], [-4.7, -0.65, 14.9], [-6.6, -5.64, 15.47], [-4.8, -13.11, 15.47], [-6.68, -2.79, 16.15], [-4.72, -10.26, 16.15], [-6.4, -11.72, 16.24], [-5.01, -4.25, 16.24], [-6.68, -7.21, 16.69], [-4.72, -14.68, 16.69], [-6.64, -0.01, 16.8], [-4.76, -7.48, 16.8], [-6.66, -8.95, 17.67], [-4.74, -1.48, 17.67], [-6.65, -1.67, 18.04], [-4.75, -9.14, 18.04], [-6.65, -5.92, 18.05], [-4.75, -13.39, 18.05], [-6.56, -3.34, 18.83], [-4.84, -10.81, 18.83], [-4.75, -8.23, 19.6], [-6.65, -0.76, 19.6], [-4.75, -12.48, 19.62], [-6.65, -5.01, 19.62], [-4.74, -5.21, 19.98], [-6.66, -12.68, 19.98], [-4.76, -14.15, 20.85], [-6.64, -6.68, 20.85], [-4.72, -6.95, 20.96], [-6.68, -14.42, 20.96], [-5.01, -2.43, 21.42], [-6.4, -9.9, 21.42], [-4.72, -11.36, 21.51], [-6.68, -3.89, 21.51], [-4.8, -8.51, 22.19], [-6.6, -1.04, 22.19], [-4.7, -6.03, 22.76], [-6.7, -13.51, 22.76], [-4.78, -3.19, 23.44], [-6.62, -10.66, 23.44], [-4.5, -12.11, 23.53], [-6.91, -4.64, 23.53], [-4.78, -7.6, 23.98], [-6.62, -0.13, 23.98], [-4.74, -0.41, 24.18], [-6.67, -7.85, 24.1], [-4.77, -9.32, 24.96], [-6.65, -1.84, 25.05], [-4.76, -2.09, 25.44], [-6.66, -9.52, 25.27], [-4.77, -6.39, 25.41], [-6.6, -13.77, 25.33], [-4.76, -3.78, 26.12], [-6.77, -11.18, 25.96], [-6.71, -8.65, 26.94], [-4.72, -1.28, 27.11], [-6.61, -12.79, 26.84], [-4.79, -5.45, 26.89], [-6.7, -5.56, 27.42], [-4.7, -13.02, 27.24], [-6.61, -14.35, 28.11], [-4.79, -6.96, 28.3], [-6.68, -7.44, 28.25], [-4.68, -14.75, 28.14], [-4.45, -10.25, 28.74], [-6.6, -11.6, 28.59], [-6.84, -8.54, 29.71], [-4.81, -14.65, 29.98], [-4.44, -11.2, 30.62], [-6.66, -13.26, 30.29], [-1.27, -1.43, 7.06], [-2.9, -2.85, 6.94], [-6.61, -14.91, 7.74], [-8.51, -5.37, 8.17], [-0.99, -2.4, 8.92], [-3.1, -3.91, 8.76], [-8.58, -6.7, 9.43], [-10.46, -14.45, 9.5], [-8.55, -14.66, 9.66], [-2.86, -7.19, 9.35], [-8.56, -8.61, 10.25], [-2.85, -1.14, 10.49], [-0.96, -1.34, 10.82], [-2.85, -8.72, 10.77], [-8.56, -5.65, 10.85], [-10.45, -12.89, 10.51], [-0.87, -3.03, 11.55], [-2.89, -10.38, 11.53], [-2.86, -7.78, 12.26], [-0.95, -0.46, 12.38], [-10.45, -12.13, 12.13], [-8.56, -4.63, 12.38], [-2.85, -4.82, 12.73], [-8.56, -12.38, 12.56], [-10.47, -13.75, 13.56], [-8.54, -6.28, 13.56], [-2.82, -6.55, 13.67], [-8.58, -14.02, 13.67], [-3.11, -2.04, 14.13], [-8.3, -9.51, 14.13], [-2.82, -10.97, 14.22], [-0.98, -3.5, 14.22], [-2.9, -8.12, 14.9], [-0.9, -0.65, 14.9], [-2.8, -5.64, 15.47], [-8.6, -13.11, 15.47], [-2.88, -2.79, 16.15], [-8.52, -10.26, 16.15], [-10.2, -11.72, 16.24], [-1.21, -4.25, 16.24], [-2.88, -7.21, 16.69], [-8.52, -14.68, 16.69], [-2.84, -0.01, 16.8], [-8.57, -7.48, 16.8], [-2.86, -8.95, 17.67], [-0.94, -1.48, 17.67], [-2.85, -1.67, 18.04], [-8.55, -9.14, 18.04], [-2.85, -5.92, 18.05], [-8.56, -13.39, 18.05], [-2.76, -3.34, 18.83], [-8.64, -10.81, 18.83], [-8.56, -8.23, 19.6], [-2.85, -0.76, 19.6], [-8.55, -12.48, 19.62], [-2.85, -5.01, 19.62], [-8.54, -5.21, 19.98], [-10.46, -12.68, 19.98], [-8.57, -14.15, 20.85], [-2.84, -6.68, 20.85], [-8.52, -6.95, 20.96], [-10.48, -14.42, 20.96], [-1.21, -2.43, 21.42], [-2.6, -9.9, 21.42], [-8.52, -11.36, 21.51], [-2.88, -3.89, 21.51], [-8.6, -8.51, 22.19], [-2.8, -1.04, 22.19], [-8.51, -6.03, 22.76], [-10.5, -13.51, 22.76], [-0.98, -3.19, 23.44], [-2.82, -10.66, 23.44], [-8.3, -12.11, 23.53], [-3.11, -4.64, 23.53], [-8.58, -7.6, 23.98], [-2.82, -0.13, 23.98], [-0.94, -0.42, 24.17], [-2.87, -7.86, 24.07], [-8.56, -9.32, 24.94], [-2.85, -1.85, 25.04], [-0.96, -2.07, 25.45], [-2.85, -9.54, 25.25], [-8.58, -6.38, 25.41], [-10.46, -13.77, 25.33], [-8.54, -3.77, 26.12], [-2.94, -11.18, 25.98], [-2.87, -8.59, 26.85], [-0.95, -1.26, 27.09], [-10.4, -12.8, 26.85], [-8.6, -5.44, 26.89], [-2.9, -5.53, 27.4], [-8.52, -13.07, 27.21], [-10.41, -14.39, 28.16], [-8.61, -6.94, 28.31], [-2.86, -7.46, 28.22], [-8.54, -14.78, 28.15], [-8.28, -10.29, 28.88], [-10.35, -11.6, 28.57], [-3.01, -8.71, 29.53], [-8.33, -14.76, 30.01], [-8.5, -11.58, 30.62], [-10.45, -12.68, 30.61], [-6.68, -5.65, 50.66], [-7.95, -7.79, 50.05], [-1.61, -5.65, 49.18], [-7.94, -7.79, 47.48], [-1.61, -5.65, 46.63], [-6.68, -5.65, 45.81], [-1.61, -5.65, 44.08], [-6.68, -5.65, 43.25], [-7.95, -7.78, 42.41], [-6.68, -5.65, 40.68], [-7.94, -7.78, 39.84], [-1.61, -5.65, 39.0], [-7.94, -7.78, 37.27], [-1.6, -5.65, 36.44], [-6.68, -5.62, 35.51], [-1.52, -5.83, 33.71], [-6.61, -5.66, 32.95], [-7.17, -7.99, 31.52], [-2.88, -7.78, 50.66], [-4.15, -9.92, 50.05], [-5.41, -7.78, 49.18], [-4.14, -9.92, 47.48], [-5.41, -7.78, 46.63], [-2.88, -7.78, 45.81], [-5.41, -7.78, 44.08], [-2.88, -7.78, 43.25], [-4.15, -9.92, 42.41], [-2.87, -7.78, 40.68], [-4.14, -9.92, 39.84], [-5.41, -7.78, 39.0], [-4.14, -9.92, 37.27], [-5.43, -7.76, 36.51], [-2.94, -7.73, 35.58], [-5.38, -7.77, 33.92], [-2.98, -7.78, 33.08], [-4.2, -9.92, 32.07], [-10.48, -12.05, 50.66], [-4.15, -14.19, 50.05], [-5.41, -12.05, 49.18], [-4.14, -14.19, 47.48], [-5.41, -12.05, 46.63], [-10.48, -12.05, 45.81], [-5.41, -12.05, 44.08], [-10.48, -12.05, 43.25], [-4.15, -14.19, 42.41], [-10.48, -12.05, 40.68], [-4.14, -14.19, 39.84], [-5.41, -12.05, 39.0], [-4.14, -14.19, 37.27], [-5.41, -12.07, 36.48], [-10.46, -12.03, 35.78], [-5.37, -12.02, 33.86], [-10.42, -11.95, 33.33], [-0.88, -0.39, 31.65], [-6.68, -9.92, 50.66], [-7.95, -12.06, 50.05], [-9.21, -9.92, 49.18], [-7.94, -12.06, 47.48], [-9.21, -9.92, 46.63], [-6.68, -9.92, 45.81], [-9.21, -9.92, 44.08], [-6.68, -9.92, 43.25], [-7.95, -12.05, 42.41], [-6.68, -9.92, 40.68], [-7.94, -12.05, 39.84], [-9.21, -9.92, 39.0], [-7.94, -12.05, 37.27], [-9.22, -9.9, 36.51], [-6.67, -9.89, 35.66], [-9.15, -9.6, 33.94], [-6.61, -9.85, 33.2], [-8.12, -11.54, 32.45], [-6.68, -1.38, 50.66], [-7.95, -3.52, 50.05], [-1.61, -1.38, 49.18], [-7.94, -3.52, 47.48], [-1.61, -1.38, 46.63], [-6.68, -1.38, 45.81], [-1.61, -1.38, 44.08], [-6.68, -1.38, 43.25], [-7.95, -3.51, 42.41], [-6.68, -1.38, 40.68], [-7.94, -3.51, 39.84], [-1.61, -1.38, 39.0], [-7.94, -3.51, 37.27], [-1.62, -1.38, 36.47], [-6.7, -1.41, 35.55], [-1.74, -1.45, 33.94], [-6.72, -1.39, 33.0], [-7.94, -3.58, 32.42], [-6.68, -14.19, 50.66], [-4.15, -1.38, 50.05], [-9.21, -14.18, 49.18], [-4.14, -1.38, 47.48], [-9.21, -14.19, 46.63], [-6.68, -14.19, 45.81], [-9.21, -14.19, 44.08], [-6.68, -14.19, 43.25], [-4.15, -1.38, 42.41], [-6.68, -14.19, 40.68], [-4.14, -1.38, 39.84], [-9.21, -14.19, 39.0], [-4.14, -1.38, 37.27], [-9.21, -14.2, 36.47], [-6.69, -14.17, 35.64], [-9.31, -14.2, 33.89], [-6.73, -14.18, 33.08], [-4.49, -0.96, 31.59], [-2.88, -3.52, 50.66], [-4.15, -5.65, 50.05], [-5.41, -3.51, 49.18], [-4.14, -5.65, 47.48], [-5.41, -3.52, 46.63], [-2.88, -3.51, 45.81], [-5.41, -3.51, 44.08], [-2.88, -3.51, 43.25], [-4.15, -5.65, 42.41], [-2.87, -3.51, 40.68], [-4.14, -5.65, 39.84], [-5.41, -3.51, 39.0], [-4.14, -5.65, 37.27], [-5.4, -3.51, 36.43], [-2.88, -3.59, 35.49], [-5.32, -3.46, 33.72], [-2.83, -3.5, 32.93], [-4.11, -5.67, 32.37]], "relaxed_positions_A": [[-5.07, -1.43, 7.06], [-6.71, -2.85, 6.94], [-10.41, -14.91, 7.74], [-4.71, -5.37, 8.17], [-4.79, -2.4, 8.92], [-6.9, -3.91, 8.76], [-4.78, -6.7, 9.43], [-6.66, -14.45, 9.5], [-4.75, -14.66, 9.66], [-6.66, -7.19, 9.35], [-4.76, -8.61, 10.25], [-6.65, -1.14, 10.49], [-4.76, -1.34, 10.82], [-6.66, -8.72, 10.77], [-4.76, -5.65, 10.85], [-6.64, -12.89, 10.51], [-4.67, -3.03, 11.55], [-6.69, -10.38, 11.53], [-6.66, -7.78, 12.26], [-4.75, -0.46, 12.38], [-6.65, -12.13, 12.13], [-4.76, -4.63, 12.38], [-6.65, -4.82, 12.73], [-4.76, -12.38, 12.56], [-6.67, -13.75, 13.56], [-4.74, -6.28, 13.56], [-6.62, -6.55, 13.67], [-4.78, -14.02, 13.67], [-6.91, -2.04, 14.13], [-4.5, -9.51, 14.13], [-6.62, -10.97, 14.22], [-4.78, -3.5, 14.22], [-6.7, -8.12, 14.9], [-4.7, -0.65, 14.9], [-6.6, -5.64, 15.47], [-4.8, -13.11, 15.47], [-6.68, -2.79, 16.15], [-4.72, -10.26, 16.15], [-6.4, -11.72, 16.24], [-5.01, -4.25, 16.24], [-6.68, -7.21, 16.69], [-4.72, -14.68, 16.69], [-6.64, -0.01, 16.8], [-4.76, -7.48, 16.8], [-6.66, -8.95, 17.67], [-4.74, -1.48, 17.67], [-6.65, -1.67, 18.04], [-4.75, -9.14, 18.04], [-6.65, -5.92, 18.05], [-4.75, -13.39, 18.05], [-6.56, -3.34, 18.83], [-4.84, -10.81, 18.83], [-4.75, -8.23, 19.6], [-6.65, -0.76, 19.6], [-4.75, -12.48, 19.62], [-6.65, -5.01, 19.62], [-4.74, -5.21, 19.98], [-6.66, -12.68, 19.98], [-4.76, -14.15, 20.85], [-6.64, -6.68, 20.85], [-4.72, -6.95, 20.96], [-6.68, -14.42, 20.96], [-5.01, -2.43, 21.42], [-6.4, -9.9, 21.42], [-4.72, -11.36, 21.51], [-6.68, -3.89, 21.51], [-4.8, -8.51, 22.19], [-6.6, -1.04, 22.19], [-4.7, -6.03, 22.76], [-6.7, -13.51, 22.76], [-4.78, -3.19, 23.44], [-6.62, -10.66, 23.44], [-4.5, -12.11, 23.53], [-6.91, -4.64, 23.53], [-4.78, -7.6, 23.98], [-6.62, -0.13, 23.98], [-4.74, -0.39, 24.16], [-6.67, -7.85, 24.09], [-4.78, -9.31, 24.97], [-6.64, -1.85, 25.03], [-4.76, -2.09, 25.44], [-6.67, -9.52, 25.31], [-4.77, -6.38, 25.39], [-6.56, -13.77, 25.32], [-4.76, -3.79, 26.09], [-6.76, -11.2, 25.94], [-6.72, -8.66, 26.96], [-4.73, -1.3, 27.09], [-6.61, -12.79, 26.86], [-4.79, -5.45, 26.89], [-6.7, -5.55, 27.41], [-4.7, -12.99, 27.32], [-6.62, -14.37, 28.09], [-4.79, -6.94, 28.28], [-6.68, -7.42, 28.27], [-4.69, -14.77, 28.15], [-4.41, -10.31, 28.71], [-6.67, -11.62, 28.57], [-6.81, -8.47, 29.73], [-4.85, -14.78, 29.96], [-4.4, -11.22, 30.59], [-6.65, -13.31, 30.35], [-1.27, -1.43, 7.06], [-2.9, -2.85, 6.94], [-6.61, -14.91, 7.74], [-8.51, -5.37, 8.17], [-0.99, -2.4, 8.92], [-3.1, -3.91, 8.76], [-8.58, -6.7, 9.43], [-10.46, -14.45, 9.5], [-8.55, -14.66, 9.66], [-2.86, -7.19, 9.35], [-8.56, -8.61, 10.25], [-2.85, -1.14, 10.49], [-0.96, -1.34, 10.82], [-2.85, -8.72, 10.77], [-8.56, -5.65, 10.85], [-10.45, -12.89, 10.51], [-0.87, -3.03, 11.55], [-2.89, -10.38, 11.53], [-2.86, -7.78, 12.26], [-0.95, -0.46, 12.38], [-10.45, -12.13, 12.13], [-8.56, -4.63, 12.38], [-2.85, -4.82, 12.73], [-8.56, -12.38, 12.56], [-10.47, -13.75, 13.56], [-8.54, -6.28, 13.56], [-2.82, -6.55, 13.67], [-8.58, -14.02, 13.67], [-3.11, -2.04, 14.13], [-8.3, -9.51, 14.13], [-2.82, -10.97, 14.22], [-0.98, -3.5, 14.22], [-2.9, -8.12, 14.9], [-0.9, -0.65, 14.9], [-2.8, -5.64, 15.47], [-8.6, -13.11, 15.47], [-2.88, -2.79, 16.15], [-8.52, -10.26, 16.15], [-10.2, -11.72, 16.24], [-1.21, -4.25, 16.24], [-2.88, -7.21, 16.69], [-8.52, -14.68, 16.69], [-2.84, -0.01, 16.8], [-8.57, -7.48, 16.8], [-2.86, -8.95, 17.67], [-0.94, -1.48, 17.67], [-2.85, -1.67, 18.04], [-8.55, -9.14, 18.04], [-2.85, -5.92, 18.05], [-8.56, -13.39, 18.05], [-2.76, -3.34, 18.83], [-8.64, -10.81, 18.83], [-8.56, -8.23, 19.6], [-2.85, -0.76, 19.6], [-8.55, -12.48, 19.62], [-2.85, -5.01, 19.62], [-8.54, -5.21, 19.98], [-10.46, -12.68, 19.98], [-8.57, -14.15, 20.85], [-2.84, -6.68, 20.85], [-8.52, -6.95, 20.96], [-10.48, -14.42, 20.96], [-1.21, -2.43, 21.42], [-2.6, -9.9, 21.42], [-8.52, -11.36, 21.51], [-2.88, -3.89, 21.51], [-8.6, -8.51, 22.19], [-2.8, -1.04, 22.19], [-8.51, -6.03, 22.76], [-10.5, -13.51, 22.76], [-0.98, -3.19, 23.44], [-2.82, -10.66, 23.44], [-8.3, -12.11, 23.53], [-3.11, -4.64, 23.53], [-8.58, -7.6, 23.98], [-2.82, -0.13, 23.98], [-0.94, -0.44, 24.13], [-2.87, -7.86, 24.06], [-8.57, -9.32, 24.94], [-2.85, -1.85, 25.03], [-0.96, -2.08, 25.43], [-2.86, -9.53, 25.26], [-8.58, -6.39, 25.4], [-10.5, -13.78, 25.33], [-8.54, -3.79, 26.09], [-2.97, -11.19, 25.97], [-2.87, -8.58, 26.84], [-0.94, -1.26, 27.06], [-10.4, -12.81, 26.87], [-8.6, -5.45, 26.89], [-2.9, -5.53, 27.38], [-8.52, -13.12, 27.16], [-10.41, -14.4, 28.16], [-8.62, -6.93, 28.3], [-2.87, -7.45, 28.24], [-8.54, -14.79, 28.15], [-8.29, -10.32, 29.01], [-10.26, -11.59, 28.56], [-3.05, -8.73, 29.5], [-8.31, -14.77, 30.0], [-8.5, -11.68, 30.68], [-10.45, -12.74, 30.7], [-6.67, -5.62, 50.68], [-7.94, -7.76, 50.08], [-1.59, -5.62, 49.21], [-7.93, -7.76, 47.51], [-1.6, -5.62, 46.66], [-6.67, -5.62, 45.84], [-1.6, -5.62, 44.11], [-6.67, -5.62, 43.27], [-7.94, -7.76, 42.44], [-6.66, -5.62, 40.71], [-7.93, -7.76, 39.87], [-1.6, -5.62, 39.03], [-7.93, -7.76, 37.3], [-1.58, -5.62, 36.42], [-6.65, -5.61, 35.53], [-1.48, -5.83, 33.75], [-6.57, -5.64, 32.92], [-7.14, -7.9, 31.55], [-2.86, -7.76, 50.68], [-4.14, -9.89, 50.08], [-5.4, -7.75, 49.21], [-4.13, -9.89, 47.51], [-5.4, -7.76, 46.66], [-2.87, -7.76, 45.84], [-5.4, -7.76, 44.11], [-2.86, -7.76, 43.27], [-4.13, -9.89, 42.44], [-2.86, -7.76, 40.71], [-4.13, -9.89, 39.87], [-5.4, -7.76, 39.03], [-4.13, -9.89, 37.3], [-5.41, -7.74, 36.49], [-2.93, -7.71, 35.58], [-5.35, -7.75, 33.92], [-2.95, -7.74, 33.0], [-4.19, -9.88, 32.05], [-10.47, -12.03, 50.68], [-4.14, -14.16, 50.08], [-5.4, -12.02, 49.21], [-4.13, -14.16, 47.51], [-5.4, -12.03, 46.66], [-10.47, -12.02, 45.84], [-5.4, -12.02, 44.11], [-10.47, -12.02, 43.27], [-4.13, -14.16, 42.44], [-10.47, -12.02, 40.71], [-4.13, -14.16, 39.87], [-5.4, -12.02, 39.03], [-4.13, -14.16, 37.3], [-5.4, -12.04, 36.48], [-10.45, -12.02, 35.83], [-5.37, -11.99, 33.91], [-10.43, -11.93, 33.32], [-1.0, -0.71, 31.55], [-6.67, -9.89, 50.68], [-7.94, -12.03, 50.08], [-9.2, -9.89, 49.21], [-7.93, -12.03, 47.51], [-9.2, -9.89, 46.66], [-6.67, -9.89, 45.84], [-9.2, -9.89, 44.11], [-6.67, -9.89, 43.27], [-7.94, -12.02, 42.44], [-6.66, -9.89, 40.71], [-7.93, -12.02, 39.87], [-9.2, -9.89, 39.03], [-7.93, -12.02, 37.3], [-9.2, -9.88, 36.48], [-6.65, -9.86, 35.66], [-9.1, -9.54, 33.91], [-6.6, -9.84, 33.14], [-8.06, -11.64, 32.54], [-6.67, -1.35, 50.68], [-7.94, -3.49, 50.08], [-1.59, -1.35, 49.21], [-7.93, -3.49, 47.51], [-1.6, -1.35, 46.66], [-6.67, -1.35, 45.84], [-1.6, -1.35, 44.11], [-6.67, -1.35, 43.27], [-7.94, -3.49, 42.44], [-6.66, -1.35, 40.71], [-7.93, -3.49, 39.87], [-1.6, -1.35, 39.03], [-7.93, -3.49, 37.3], [-1.61, -1.35, 36.47], [-6.69, -1.4, 35.59], [-1.68, -1.42, 33.99], [-6.73, -1.37, 32.98], [-7.9, -3.6, 32.44], [-6.67, -14.16, 50.68], [-4.14, -1.36, 50.08], [-9.2, -14.16, 49.21], [-4.13, -1.36, 47.51], [-9.2, -14.16, 46.66], [-6.67, -14.16, 45.84], [-9.2, -14.16, 44.11], [-6.67, -14.16, 43.27], [-4.13, -1.35, 42.44], [-6.66, -14.16, 40.71], [-4.13, -1.35, 39.87], [-9.2, -14.16, 39.03], [-4.13, -1.35, 37.3], [-9.2, -14.18, 36.47], [-6.69, -14.15, 35.71], [-9.35, -14.21, 33.94], [-6.77, -14.15, 33.06], [-4.53, -1.01, 31.61], [-2.86, -3.49, 50.68], [-4.14, -5.63, 50.08], [-5.4, -3.49, 49.21], [-4.13, -5.62, 47.51], [-5.4, -3.49, 46.66], [-2.87, -3.49, 45.84], [-5.4, -3.49, 44.11], [-2.86, -3.49, 43.27], [-4.13, -5.62, 42.44], [-2.86, -3.49, 40.71], [-4.13, -5.62, 39.87], [-5.4, -3.49, 39.03], [-4.13, -5.62, 37.3], [-5.38, -3.48, 36.41], [-2.86, -3.56, 35.51], [-5.29, -3.42, 33.76], [-2.8, -3.4, 32.86], [-4.06, -5.61, 32.35]], "largest_force_eV_per_A": 0.048}, "notes_on_the_results": {"warnings": ["Bi₂Ti₄O₁₁'s bare levels, and so the dipole, are those of its partly filled plane, and may be far from a real surface's. So may the line-up, where the crystals hardly bond.", "The joined cell has rearranged, moving an atom of Li in Li₂Se by 1.8 Å, and another search could end elsewhere."]}, "run_times": ["structure search with the learned potential PET-MAD and D3 (330 atoms): 1,011 s on 16 vCPUs (AMD EPYC).", "r²SCAN+rVV10 potentials and edges of a bulk crystal in our DFT code, 2 runs (3 to 34 atoms): 9 to 15 s each on 16 vCPUs (AMD EPYC).", "HSE06 band edges of a bulk crystal in our DFT code (34 atoms): 14 s on 60 vCPUs (AMD EPYC).", "HSE06 band edges of a bulk crystal in our DFT code (3 atoms): 5 s on 16 vCPUs (AMD EPYC).", "r²SCAN+rVV10 relaxation of a slab in our DFT code, 3 runs (126 to 330 atoms): 48 to 2,090 s each on 16 vCPUs (Intel Xeon).", "r²SCAN+rVV10 single point of a slab in our DFT code (330 atoms): 371 s on 60 vCPUs (Intel Xeon).", "r²SCAN+rVV10 single point of a slab in our DFT code, 2 runs (126 to 204 atoms): 250 to 269 s each on 16 vCPUs (Intel Xeon)."]}